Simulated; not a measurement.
{"material": "amorphous Si₈₆Sr₉Al₅ oxide", "family": "silicate, aluminate and oxynitride glasses", "design": {"Al": 5, "Mg": 0, "Sr": 9, "La": 0, "Y": 0, "Sc": 0, "Ta": 0, "Ti": 0, "nitrogen": 0}, "nominal_atomic_percent": {"Si": 29.81, "Sr": 3.12, "Al": 1.73, "O": 65.34}, "method": "One small cell of this glass, which a learned potential quenched from the melt. r²SCAN in the DFT code relaxed the atoms without spin, in a cell whose volume the potential had set, and HSE06 was run on the result. A gap lies between a cell's highest filled and lowest empty levels at Γ, so tail and defect states count. The formation energy is from the elements' crystals and O₂ and N₂ molecules, with no correction. The quench is many orders of magnitude faster than any real melt's, and the glass has no hydrogen or pores, so a deposited film may be denser or lighter. This composition may crystallise or unmix when it is really melted.", "check_against_measurements": "None of these values has been checked against measurements.", "atoms_in_the_cell": {"Al": 2, "O": 53, "Si": 24, "Sr": 2}, "shows_crystalline_order": false, "formation_energy_ev_per_atom": -2.963, "r2scan_gap_ev": 5.003, "hse06_gap_ev": 6.059, "relaxation": {"converged": true, "steps": 7, "energy_change_ev": -0.104, "largest_force_left_ev_per_angstrom": 0.06}, "structure_from_the_learned_potential": {"cubic_cell_side_angstrom": 10.659, "positions_angstrom": {"Al": [[4.909, 2.587, 3.808], [0.584, 8.186, 2.592]], "O": [[2.246, 0.753, 1.466], [3.806, 3.157, 5.007], [6.831, 3.126, 0.309], [6.738, 0.544, 9.163], [10.288, 5.014, 7.223], [8.866, 8.697, 6.746], [5.049, 3.401, 2.255], [9.66, 6.083, 4.955], [5.072, 9.144, 9.171], [5.543, 6.645, 8.365], [4.861, 1.212, 0.812], [9.09, 1.256, 8.385], [6.907, 2.621, 7.483], [5.056, 7.341, 0.382], [2.74, 9.352, 7.505], [9.353, 10.576, 4.821], [6.498, 9.48, 0.713], [0.888, 9.413, 3.851], [1.032, 4.339, 1.114], [3.548, 3.257, 7.75], [0.887, 5.581, 9.446], [1.279, 6.554, 2.652], [9.781, 3.409, 5.148], [7.305, 8.967, 4.656], [0.933, 0.575, 7.95], [1.136, 4.007, 3.631], [6.391, 2.908, 4.802], [1.687, 3.076, 9.632], [0.044, 0.782, 10.514], [9.73, 3.791, 10.112], [1.052, 7.302, 7.49], [1.515, 3.23, 6.149], [3.052, 1.056, 6.457], [5.436, 4.75, 6.641], [10.032, 9.468, 8.979], [0.829, 9.142, 1.133], [5.791, 7.11, 5.555], [4.284, 3.325, 10.232], [3.234, 1.01, 9.057], [7.418, 0.187, 6.577], [0.761, 1.446, 4.448], [9.355, 6.912, 8.646], [9.556, 7.763, 2.819], [9.653, 5.118, 2.551], [4.282, 0.995, 3.32], [3.531, 6.844, 6.7], [7.468, 6.4, 3.648], [7.58, 8.696, 9.123], [5.633, 7.992, 2.916], [10.353, 0.569, 2.344], [7.882, 4.648, 6.38], [4.037, 9.54, 1.629], [3.132, 7.389, 9.178]], "Si": [[8.249, 9.766, 5.673], [0.787, 0.077, 1.166], [6.532, 7.618, 4.203], [0.689, 5.081, 2.496], [7.532, 1.149, 7.872], [10.365, 0.391, 8.955], [9.412, 4.799, 5.896], [0.114, 6.201, 8.196], [0.626, 4.161, 10.202], [2.589, 7.752, 7.68], [8.957, 8.467, 8.35], [0.036, 0.1, 3.92], [2.524, 0.275, 7.765], [5.32, 8.58, 1.454], [3.041, 2.689, 6.307], [5.073, 6.323, 6.777], [3.837, 0.489, 1.865], [5.311, 2.801, 0.771], [4.706, 7.58, 9.467], [6.57, 3.657, 6.194], [3.198, 2.661, 9.225], [9.07, 6.396, 3.453], [0.673, 3.0, 4.81], [6.482, 9.714, 9.749]], "Sr": [[7.613, 4.618, 9.152], [8.942, 2.666, 1.373]]}}, "structure_relaxed_by_dft": {"cubic_cell_side_angstrom": 10.659, "positions_angstrom": {"Al": [[4.865, 2.567, 3.808], [0.626, 8.203, 2.595]], "O": [[2.246, 0.737, 1.454], [3.793, 3.182, 5.022], [6.821, 3.074, 0.298], [6.72, 0.53, 9.128], [10.268, 4.979, 7.26], [8.886, 8.721, 6.729], [5.085, 3.36, 2.259], [9.683, 6.082, 4.99], [5.067, 9.131, 9.164], [5.531, 6.642, 8.362], [4.862, 1.17, 0.817], [9.077, 1.275, 8.392], [6.891, 2.62, 7.488], [5.066, 7.326, 0.372], [2.705, 9.356, 7.499], [9.382, 10.581, 4.796], [6.491, 9.476, 0.686], [0.959, 9.461, 3.809], [1.021, 4.321, 1.131], [3.518, 3.263, 7.763], [0.85, 5.57, 9.473], [1.3, 6.567, 2.639], [9.789, 3.404, 5.147], [7.326, 8.977, 4.641], [0.903, 0.599, 7.911], [1.15, 4.015, 3.636], [6.371, 2.879, 4.808], [1.66, 3.07, 9.633], [0.069, 0.79, 10.495], [9.708, 3.768, 10.167], [1.063, 7.269, 7.48], [1.5, 3.252, 6.169], [3.025, 1.071, 6.436], [5.439, 4.746, 6.642], [10.028, 9.492, 8.974], [0.804, 9.143, 1.115], [5.815, 7.104, 5.557], [4.259, 3.295, 10.255], [3.19, 1.008, 9.041], [7.445, 0.209, 6.55], [0.79, 1.457, 4.445], [9.375, 6.936, 8.628], [9.594, 7.815, 2.911], [9.672, 5.161, 2.57], [4.242, 0.984, 3.324], [3.54, 6.857, 6.685], [7.5, 6.413, 3.67], [7.577, 8.702, 9.088], [5.668, 7.998, 2.904], [10.353, 0.594, 2.331], [7.877, 4.637, 6.359], [4.021, 9.506, 1.635], [3.125, 7.394, 9.169]], "Si": [[8.279, 9.783, 5.653], [0.786, 0.075, 1.153], [6.552, 7.624, 4.204], [0.71, 5.095, 2.506], [7.533, 1.151, 7.859], [10.36, 0.416, 8.951], [9.419, 4.786, 5.903], [0.115, 6.187, 8.202], [0.613, 4.145, 10.232], [2.59, 7.754, 7.671], [8.968, 8.483, 8.328], [0.07, 0.117, 3.899], [2.492, 0.288, 7.738], [5.32, 8.577, 1.444], [3.025, 2.708, 6.312], [5.078, 6.324, 6.772], [3.825, 0.46, 1.869], [5.297, 2.758, 0.777], [4.693, 7.576, 9.467], [6.569, 3.649, 6.176], [3.179, 2.653, 9.234], [9.109, 6.43, 3.491], [0.685, 3.012, 4.813], [6.473, 9.707, 9.724]], "Sr": [[7.611, 4.546, 9.189], [8.905, 2.693, 1.486]]}}, "run_times": ["a learned potential's quench at 7 K/ps in LAMMPS, 4 melts to a run, 4 runs (401 atoms): 2,764 to 3,599 s each on 4 vCPUs (AMD EPYC).", "a learned potential's quench of 6 small cells in LAMMPS (81 atoms): 262 s on 4 vCPUs (AMD EPYC).", "r²SCAN relaxation, 6 runs (80 to 81 atoms): 31 to 93 s each on 16 vCPUs (Intel Xeon).", "r²SCAN single point, 6 runs (80 to 81 atoms): 8 to 18 s each on 16 vCPUs (Intel Xeon).", "HSE06 single point, 6 runs (80 to 81 atoms): 20 to 38 s each on 16 vCPUs (Intel Xeon)."]}